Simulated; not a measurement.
{"material": "P4/nmm ThOSe(001) on R3m ZrCl₂(0001)", "family": "junctions of semiconductors and insulators", "design": {"substrate": "ZrCl2", "film": "ThOSe", "fit": 1}, "method": "One abrupt interface between two stoichiometric slabs in vacuum, at 0 K, with the film strained to the substrate. Indices are on the axes of each space group's standard setting. Each crystal was relaxed beforehand in r²SCAN+rVV10 in VASP. The learned potential PET-MAD ranked its faces and endings, and with D3 chose the arrangement, and but for magnetic metals and some other magnets set the film's thinning and inner displacements and each slab's far face, which DFT holds as they are. r²SCAN+rVV10 in our DFT code (PAW, 480 eV, dipole correction) relaxed up to 6 Å on each side of the interface, and the same atoms of each slab alone, for up to three pairs of endings. The values are those of the pair with the highest work of separation less the cost of its two cuts, which is the potential's less what the bare slabs gain in DFT. Band edges are those of the unstrained bulk crystals in HSE06, plus any spin–orbit shift from r²SCAN in VASP, lined up by the atoms' potentials in each slab's middle, and followed to the interface along any field there.", "check_against_measurements": {"summary": "The valence offsets were compared with published measurements on 103 pairs, whatever face was measured, and the conduction offsets on 40, many of them derived from measured gaps. They were 0.91 and 0.93 eV off (root mean square). Half of the valence offsets were within 0.38 eV, but 19 missed by over 1 eV, and the worst by 3.9 eV. Sorted afterwards, those with a face that is said to be made neutral by a partly filled plane, or with a warning of a field, did no better than predicting no change, and those with a gap of over 6 eV were about 1.2 eV off. The work and the dipole are unchecked. About a fifth of the library was added after this comparison: most of its magnets, ordered alloys and semimetals, every crystal of over 24 atoms, and those with Pr, Nd or a noble gas.", "properties": {"valence offset": {"bar": "missed, with a mean error in a change of 0.92 eV, against a bar of 0.35 and 1.76 for predicting no change", "least_change_taken_as_resolved": "0.95 eV"}, "conduction offset": {"bar": "missed, with a mean error in a change of 0.70 eV, against a bar of 0.35 and 1.42 for predicting no change", "least_change_taken_as_resolved": "0.95 eV"}}}, "known_limit": "Our DFT code often warns that a k-mesh, which is shifted off Γ, lacks the crystal's symmetry. For 107 bulk crystals with that warning, the HSE06 gaps were within 0.1 eV of VASP's. Its effect on the slabs is untested.", "warnings": ["Nothing tests how far the two crystals would react in time, or whether this interface could be grown. Other faces, endings or oxygen contents can give very different values."], "caution": "Some of these results are doubtful; see the notes after them.", "substrate": {"formula": "ZrCl2", "space_group": "R3m", "lattice_lengths_A": [3.389, 3.389, 19.423], "face": "(0001)", "cells_in_the_ending": 1, "outer_planes_before_relaxing": "Cl, Zr at 1.7 Å", "on_the_relaxed_bare_face": "each element's outermost atom lies at a depth of 0.0 Å for Cl and 1.7 Å for Zr", "hse06_gap_eV": 1.37, "r2scan_rvv10_gap_without_spin_orbit_coupling_eV": 1.02, "spin_orbit_coupling_included": true, "bare_ionisation_energy_eV": 4.35, "bare_electron_affinity_eV": 2.98}, "film": {"formula": "ThOSe", "space_group": "P4/nmm", "lattice_lengths_A": [4.03, 4.03, 7.042], "face": "(001)", "cells_in_the_ending": 1, "outer_planes_before_relaxing": "Se, Th at 1.2 Å, O₂ at 2.5 Å", "on_the_relaxed_bare_face": "each element's outermost atom lies at a depth of 0.0 Å for Se, 1.3 Å for Th and 2.6 Å for O", "note": "The lattice lengths are the unstrained crystal's, and the bare levels the strained film's.", "hse06_gap_eV": 1.31, "r2scan_rvv10_gap_without_spin_orbit_coupling_eV": 1.17, "spin_orbit_coupling_included": true, "bare_ionisation_energy_eV": 6.33, "bare_electron_affinity_eV": 5.02}, "fit": "3 cells of ThOSe(001) on 5 of ZrCl₂(0001), with [110] along [10-10], in 49.7 Å² and 132 atoms; the film is strained by +3.0% and −0.9% in the plane and −0.8% along its normal", "values": {"valence_offset_eV": -1.32, "conduction_offset_eV": -1.38, "work_of_separation_J_per_m2": 0.25, "shortest_distance_across_A": 3.6, "interface_dipole_eV": 0.66, "alignment": "a broken gap (type III), with the lower conduction edge in ThOSe and the higher valence edge in ZrCl₂"}, "standard_errors": {"valence_offset_eV": 0.2, "conduction_offset_eV": 0.2, "interface_dipole_eV": 0.2}, "definitions": {"valence_offset_eV": "The film's valence edge less the substrate's.", "conduction_offset_eV": "The film's conduction edge less the substrate's.", "work_of_separation_J_per_m2": "The energy to part the interface into two relaxed slabs, with the film still strained.", "shortest_distance_across_A": "The shortest distance between an atom of the substrate and one of the film.", "interface_dipole_eV": "How far joining raises the film's levels against the substrate's, from where a common vacuum level puts them.", "standard_errors": "Rough allowances for tied endings, a field in a slab, charge in r²SCAN's bands or a semimetal's gap on the k-mesh. They aren't statistical, and leave out the method's own error."}, "search": ["the learned potential PET-MAD, with D3's dispersion, relaxed 32 placings, and has a work of separation of 0.29 J/m² for this one", "ZrCl₂ ends, before relaxing and in one cell of its face, in Cl, Zr at 1.7 Å", "ThOSe ends, before relaxing and in one cell of its face, in Se, Th at 1.2 Å, O₂ at 2.5 Å"], "other_endings": [], "bonding": "shortest distance across 3.60 Å (Se–Cl, the film's atom first); contacts within 1.17 times their covalent radii and 0.7 Å of both atoms' shortest: none", "structure": {"cell_A": [[0.0, 5.87, 0.0], [-8.472, -2.935, 0.0], [0.0, 0.0, 67.2]], "symbols": "Cl Zr Cl Cl Zr Cl Cl Zr Cl Cl Zr Cl Cl Zr Cl Cl Zr Cl Cl Zr Cl Cl Zr Cl Cl Zr Cl Cl Zr Cl Cl Zr Cl Cl Zr Cl Cl Zr Cl Cl Zr Cl Cl Zr Cl Cl Zr Cl Cl Zr Cl Cl Zr Cl Cl Zr Cl Cl Zr Cl Se Th O O Th Se Se Th O O Th Se Se Th O O Th Se Se Th O O Th Se Se Th O O Th Se Se Th O O Th Se Se Th O O Th Se Se Th O O Th Se Se Th O O Th Se Se Th O O Th Se Se Th O O Th Se Se Th O O Th Se", "substrate_atoms": 60, "positions_from_the_learned_potential_A": [[-5.08, 0.98, 7.56], [-5.08, 2.93, 9.28], [-5.08, 0.98, 10.99], [-5.08, 2.93, 14.02], [-6.78, 1.96, 15.73], [-6.78, 0.0, 17.44], [-6.78, 1.96, 20.49], [-5.08, 0.98, 22.2], [-6.78, 1.96, 23.92], [-5.08, 0.99, 26.94], [-5.09, 2.94, 28.66], [-5.08, 0.98, 30.37], [-1.69, 0.98, 7.56], [-1.7, 2.93, 9.28], [-1.69, 0.98, 10.99], [-1.69, 2.93, 14.02], [-3.39, 1.96, 15.73], [-3.39, 0.0, 17.44], [-3.39, 1.96, 20.49], [-1.69, 0.98, 22.2], [-3.39, 1.96, 23.92], [-1.69, 0.99, 26.94], [-1.69, 2.95, 28.66], [-1.7, 0.99, 30.37], [-3.39, 3.91, 7.56], [-3.39, 0.0, 9.28], [-3.39, 3.91, 10.99], [-3.39, -0.0, 14.02], [-5.08, -0.98, 15.73], [-5.08, 2.93, 17.44], [-5.08, -0.98, 20.49], [-3.39, 3.91, 22.2], [-5.08, -0.98, 23.92], [-3.39, 3.92, 26.94], [-3.39, 0.0, 28.66], [-3.39, 3.91, 30.37], [-6.78, -1.96, 7.56], [-6.78, 0.0, 9.28], [-6.78, -1.96, 10.99], [-6.78, -0.0, 14.02], [-0.0, 1.96, 15.73], [-8.47, -2.93, 17.44], [0.0, 1.96, 20.49], [-6.78, -1.96, 22.2], [-8.47, -0.98, 23.92], [-6.77, -1.94, 26.94], [-6.78, 0.01, 28.66], [-6.78, -1.94, 30.37], [-8.47, 0.98, 7.56], [-0.0, 0.0, 9.28], [-8.47, 0.98, 10.99], [-0.0, -0.0, 14.02], [-1.69, 4.89, 15.73], [-1.69, 2.93, 17.44], [-1.69, 4.89, 20.49], [-0.0, 3.91, 22.2], [-1.69, 4.89, 23.92], [-8.47, 0.99, 26.94], [-8.47, -2.92, 28.66], [-8.47, 1.0, 30.37], [-3.11, 2.43, 59.64], [-0.29, 2.42, 58.36], [-1.7, 0.96, 57.09], [-1.7, 3.89, 57.09], [-3.11, 2.43, 55.79], [-0.29, 2.43, 54.6], [-3.11, 2.43, 52.66], [-0.29, 2.43, 51.45], [-1.7, 0.96, 50.14], [-1.7, 3.89, 50.14], [-3.11, 2.43, 48.83], [-0.29, 2.43, 47.61], [-3.11, 2.43, 45.68], [-0.29, 2.43, 44.46], [-1.7, 0.96, 43.15], [-1.7, 3.89, 43.15], [-3.11, 2.43, 41.84], [-0.29, 2.43, 40.63], [-3.11, 2.43, 38.69], [-0.29, 2.42, 37.5], [-1.69, 0.96, 36.2], [-1.7, 3.89, 36.19], [-3.11, 2.43, 34.93], [-0.29, 2.41, 33.64], [-0.29, 5.36, 59.64], [-5.94, 2.42, 58.36], [-7.35, 0.96, 57.09], [-7.34, -1.98, 57.09], [-0.29, 5.36, 55.79], [-5.94, 2.43, 54.6], [-0.29, 5.36, 52.66], [-5.94, 2.43, 51.45], [-7.35, 0.96, 50.14], [-7.35, -1.97, 50.14], [-0.29, 5.36, 48.83], [-5.94, 2.43, 47.61], [-0.29, 5.36, 45.68], [-5.94, 2.43, 44.46], [-7.35, 0.96, 43.15], [-7.35, -1.97, 43.15], [-0.29, 5.36, 41.84], [-5.94, 2.43, 40.63], [-0.29, 5.36, 38.69], [-5.93, 2.42, 37.5], [-7.35, 0.96, 36.2], [-7.35, -1.98, 36.2], [-0.29, 5.36, 34.93], [-5.94, 2.42, 33.64], [-5.94, -0.51, 59.64], [-3.11, -0.51, 58.36], [-4.52, 3.89, 57.09], [-4.52, 0.96, 57.09], [-5.94, -0.51, 55.79], [-3.11, -0.51, 54.6], [-5.94, -0.51, 52.66], [-3.11, -0.51, 51.45], [-4.52, 3.9, 50.14], [-4.52, 0.96, 50.14], [-5.94, -0.51, 48.83], [-3.11, -0.51, 47.61], [-5.94, -0.51, 45.68], [-3.11, -0.51, 44.46], [-4.52, 3.9, 43.15], [-4.52, 0.96, 43.15], [-5.94, -0.51, 41.84], [-3.11, -0.51, 40.63], [-5.94, -0.51, 38.69], [-3.11, -0.51, 37.5], [-4.52, 3.89, 36.2], [-4.52, 0.96, 36.2], [-5.94, -0.51, 34.93], [-3.11, -0.49, 33.64]], "relaxed_positions_A": [[-5.08, 0.98, 7.56], [-5.08, 2.93, 9.28], [-5.08, 0.98, 10.99], [-5.08, 2.93, 14.02], [-6.78, 1.96, 15.73], [-6.78, 0.0, 17.44], [-6.78, 1.96, 20.49], [-5.08, 0.98, 22.2], [-6.78, 1.96, 23.92], [-5.08, 0.98, 26.94], [-5.08, 2.94, 28.65], [-5.08, 0.98, 30.36], [-1.69, 0.98, 7.56], [-1.7, 2.93, 9.28], [-1.69, 0.98, 10.99], [-1.69, 2.93, 14.02], [-3.39, 1.96, 15.73], [-3.39, 0.0, 17.44], [-3.39, 1.96, 20.49], [-1.69, 0.98, 22.2], [-3.39, 1.96, 23.92], [-1.7, 0.99, 26.94], [-1.69, 2.94, 28.65], [-1.7, 0.98, 30.36], [-3.39, 3.91, 7.56], [-3.39, 0.0, 9.28], [-3.39, 3.91, 10.99], [-3.39, 0.0, 14.02], [-5.08, -0.98, 15.73], [-5.08, 2.93, 17.44], [-5.08, -0.98, 20.49], [-3.39, 3.91, 22.2], [-5.08, -0.98, 23.92], [-3.39, 3.92, 26.94], [-3.39, 0.0, 28.65], [-3.39, 3.91, 30.36], [-6.78, -1.96, 7.56], [-6.78, 0.0, 9.28], [-6.78, -1.96, 10.99], [-6.78, 0.0, 14.02], [0.0, 1.96, 15.73], [-8.47, -2.93, 17.44], [0.0, 1.96, 20.49], [-6.78, -1.96, 22.2], [-8.47, -0.98, 23.92], [-6.78, -1.95, 26.94], [-6.78, 0.01, 28.65], [-6.78, -1.94, 30.36], [-8.47, 0.98, 7.56], [-0.0, 0.0, 9.28], [-8.47, 0.98, 10.99], [0.0, 0.0, 14.02], [-1.69, 4.89, 15.73], [-1.69, 2.93, 17.44], [-1.69, 4.89, 20.49], [0.0, 3.91, 22.2], [-1.69, 4.89, 23.92], [-8.47, 0.99, 26.94], [-8.47, -2.92, 28.65], [-8.47, 1.0, 30.36], [-3.11, 2.43, 59.66], [-0.29, 2.43, 58.39], [-1.7, 0.96, 57.12], [-1.7, 3.9, 57.12], [-3.11, 2.43, 55.82], [-0.29, 2.43, 54.62], [-3.11, 2.43, 52.69], [-0.29, 2.43, 51.47], [-1.7, 0.96, 50.16], [-1.7, 3.9, 50.16], [-3.11, 2.43, 48.85], [-0.29, 2.43, 47.64], [-3.11, 2.43, 45.7], [-0.29, 2.43, 44.49], [-1.7, 0.96, 43.18], [-1.7, 3.9, 43.18], [-3.11, 2.43, 41.87], [-0.29, 2.43, 40.65], [-3.11, 2.43, 38.72], [-0.29, 2.43, 37.52], [-1.7, 0.96, 36.22], [-1.7, 3.9, 36.21], [-3.11, 2.43, 34.93], [-0.29, 2.42, 33.63], [-0.29, 5.37, 59.66], [-5.94, 2.43, 58.39], [-7.34, 0.96, 57.12], [-7.34, -1.97, 57.12], [-0.29, 5.36, 55.82], [-5.93, 2.43, 54.62], [-0.29, 5.36, 52.69], [-5.93, 2.43, 51.47], [-7.35, 0.96, 50.16], [-7.35, -1.97, 50.16], [-0.29, 5.36, 48.85], [-5.93, 2.43, 47.64], [-0.29, 5.36, 45.7], [-5.93, 2.43, 44.49], [-7.35, 0.96, 43.18], [-7.35, -1.97, 43.18], [-0.29, 5.36, 41.87], [-5.93, 2.43, 40.65], [-0.29, 5.36, 38.72], [-5.93, 2.43, 37.52], [-7.35, 0.96, 36.22], [-7.35, -1.97, 36.22], [-0.29, 5.37, 34.93], [-5.94, 2.43, 33.63], [-5.94, -0.5, 59.66], [-3.11, -0.51, 58.39], [-4.52, 3.9, 57.12], [-4.52, 0.96, 57.12], [-5.93, -0.51, 55.82], [-3.11, -0.5, 54.62], [-5.93, -0.51, 52.69], [-3.11, -0.5, 51.47], [-4.52, 3.9, 50.16], [-4.52, 0.96, 50.16], [-5.93, -0.51, 48.85], [-3.11, -0.5, 47.64], [-5.93, -0.51, 45.7], [-3.11, -0.5, 44.49], [-4.52, 3.9, 43.18], [-4.52, 0.96, 43.18], [-5.93, -0.51, 41.87], [-3.11, -0.5, 40.65], [-5.93, -0.51, 38.72], [-3.11, -0.51, 37.52], [-4.52, 3.9, 36.22], [-4.52, 0.96, 36.22], [-5.94, -0.5, 34.93], [-3.11, -0.49, 33.63]], "largest_force_eV_per_A": 0.045}, "notes_on_the_results": {"warnings": ["In r²SCAN's narrower gaps the two crystals' bands overlap, so charge that passes between them may make the offsets too small."]}, "run_times": ["structure search with the learned potential PET-MAD and D3 (132 atoms): 111 s on 16 vCPUs (Intel Xeon).", "r²SCAN+rVV10 potentials and edges of a bulk crystal in our DFT code, 2 runs (3 to 6 atoms): 5 to 6 s each on 16 vCPUs (AMD EPYC).", "HSE06 band edges of a bulk crystal in our DFT code, 2 runs (3 to 6 atoms): 9 to 15 s each on 16 vCPUs (AMD EPYC, Intel Xeon).", "r²SCAN+rVV10 relaxation of a slab in our DFT code, 3 runs (60 to 132 atoms): 35 to 350 s each on 16 vCPUs (AMD EPYC).", "r²SCAN+rVV10 single point of a slab in our DFT code, 3 runs (60 to 132 atoms): 39 to 266 s each on 16 vCPUs (AMD EPYC)."]}